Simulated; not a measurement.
{"property": "wetting of a surface by a metal: the energies of its first pseudomorphic layers", "metal": "Al", "substrate": "bare TiC(100)", "series": ["Whole layers on bare TiC(100), by the metal", "Whole layers of Al, by the substrate"], "slab": "The slab was cut from the bulk crystal, with 4 atomic layers. The lowest 2 are held at the bulk's places. Its cell has 8 atoms. ", "method": "Plane-wave PAW DFT, with a dipole correction, a 16×16 k-mesh shifted off Γ and 0.15 eV of Gaussian smearing, from which the energies are extrapolated to none. r²SCAN+rVV10 (cutoff 450 eV) chose the structures. PBEsol (420 eV), rev-vdW-DF2 (420 eV) and RPBE (420 eV) relaxed those again wherever they give a value, with no wider search. All are on r²SCAN+rVV10's lattice. In the DFT code each final energy had a search for lower electronic states with collinear spins, which doesn't try every magnetic order. There is no spin–orbit, zero-point or thermal term, and no vibrations were calculated. The free atom is in each method's lowest state, which needn't be the real atom's.", "search": "Each layer has one atom in the face's smallest cell. It was relaxed from several symmetric places on each of the lowest stacks so far. Each method then relaxed the best again from a shifted start with no symmetry, while the other places may be saddles. The face's smallest cell allows nothing with a longer period, such as a slightly denser or looser layer, a dislocation, a ripple, or an alloy or antiferromagnetic order within a layer, any of which could lie lower. The clean face is unreconstructed too, which favours wetting where the real one reconstructs.", "definitions": "A layer's energy is the best stack's with it less the best without it, for each atom, over the unstrained bulk metal. If the first is negative, a whole layer is lower than large islands on this bare surface, so the metal wets it in equilibrium. If it's positive, this pseudomorphic layer alone doesn't wet.", "known_errors": "This method missed our own mark against measurements. In r²SCAN+rVV10 the first layer's sign gave the observed growth in 29 of 35 pairs, and wrongly said 'wets' in 1 and 'does not wet' in 5, while guessing that metals alone are wetted gets 29. Most of the latter misses are cobalt's. Real growth needn't be in equilibrium, and no nitride or carbide was among those pairs. On twelve of their own faces, metals' layers, which should be zero, were within 0.04 eV of it (about 1% of their cohesive energies). The smallest cell can hold a layer that isn't stable. ", "layers'_energies_over_the_bulk_metal_eV": {"layer 1": {"r²SCAN+rVV10": -0.29, "PBEsol": -0.32, "rev-vdW-DF2": -0.39, "RPBE": -0.18}, "layer 2": {"r²SCAN+rVV10": -0.12, "PBEsol": -0.11, "rev-vdW-DF2": -0.11, "RPBE": -0.1}, "layer 3": {"r²SCAN+rVV10": 0.31, "PBEsol": 0.27, "rev-vdW-DF2": 0.27, "RPBE": 0.27}}, "agreement_on_the_sign": {"layer 1": "all 4 methods agree", "layer 2": "all 4 methods agree", "layer 3": "all 4 methods agree"}, "first_layer's_change_of_the_surface_energy_J_per_m2": {"r²SCAN+rVV10": -0.5, "PBEsol": -0.55, "rev-vdW-DF2": -0.67, "RPBE": -0.32}, "first_layer's_binding_against_free_atoms_eV": {"r²SCAN+rVV10": 4.03, "PBEsol": 4.13, "rev-vdW-DF2": 3.74, "RPBE": 3.34}, "free_atom's_unpaired_electrons": {"r²SCAN+rVV10": 1.0, "PBEsol": 1.0, "rev-vdW-DF2": 1.0, "RPBE": 1.0}, "bulk_metal_cohesive_energy_eV": {"r²SCAN+rVV10": 3.74, "PBEsol": 3.81, "rev-vdW-DF2": 3.35, "RPBE": 3.16}, "in_r²SCAN+rVV10": {"surface_cell_ang": [[2.542, -1.695], [1.695, 2.542]], "bulk_metal": "fcc, with a = 3.990 Å", "principal_strains_of_the_layers_percent": {"against its own fcc (100)": [8.3, 8.3], "against bcc (100) at the same volume per atom": [-3.5, -3.5]}, "clean_slab": {"work_function_eV": 4.52}, "with 1 layer": {"neighbours_beneath_from_the_first_layer_up": ["1 C at 2.02 Å, and straight above C at a depth of 2.02 Å"], "top_layer's_other_places_over_this_one_eV": {"2 C at 2.36 Å and 2 Ti at 2.65 Å": 0.69, "1 Ti at 2.93 Å, and straight above Ti at a depth of 2.93 Å": 1.52}, "bader_charges_from_the_first_layer_up_e": [0.57], "Hirshfeld_moments_from_the_first_layer_up_muB": [0.0], "work_function_eV": 4.46, "atoms_ang": ["Ti 0.000 0.000 2.000", "C 2.118 0.424 2.000", "C 0.000 0.000 4.160", "Ti 2.118 0.424 4.160", "Ti 0.000 0.000 6.296", "C 2.118 0.424 6.333", "Ti 2.118 0.424 8.392", "C 0.000 0.000 8.492", "Al 0.000 0.000 10.513"]}, "with 2 layers": {"neighbours_beneath_from_the_first_layer_up": ["1 C at 1.99 Å, and straight above C at a depth of 1.99 Å", "4 Al at 2.78 Å, and straight above Ti at a depth of 3.86 Å"], "bader_charges_from_the_first_layer_up_e": [0.59, 0.02], "Hirshfeld_moments_from_the_first_layer_up_muB": [0.0, 0.0], "work_function_eV": 4.47, "atoms_ang": ["Ti 0.000 0.000 2.000", "C 2.118 0.424 2.000", "C 0.000 0.000 4.160", "Ti 2.118 0.424 4.160", "Ti 0.000 0.000 6.291", "C 2.118 0.424 6.332", "Ti 2.118 0.424 8.387", "C 0.000 0.000 8.506", "Al 0.000 0.000 10.494", "Al 2.118 0.424 12.246"]}, "with 3 layers": {"neighbours_beneath_from_the_first_layer_up": ["1 C at 1.98 Å, and straight above C at a depth of 1.98 Å", "4 Al at 2.74 Å, and straight above Ti at a depth of 3.81 Å", "4 Al at 2.81 Å, and straight above Al at a depth of 3.48 Å"], "bader_charges_from_the_first_layer_up_e": [0.54, 0.03, 0.02], "Hirshfeld_moments_from_the_first_layer_up_muB": [0.0, 0.0, 0.0], "work_function_eV": 4.27, "atoms_ang": ["Ti 0.000 0.000 2.000", "C 2.118 0.424 2.000", "C 0.000 0.000 4.160", "Ti 2.118 0.424 4.160", "Ti 0.000 0.000 6.284", "C 2.118 0.424 6.333", "Ti 2.118 0.424 8.378", "C 0.000 0.000 8.511", "Al 0.000 0.000 10.495", "Al 2.118 0.424 12.185", "Al 4.237 0.847 13.979"]}}, "run_times": ["r²SCAN+rVV10 relaxation of a clean slab (8 atoms): 42 s on 16 vCPUs (AMD EPYC).", "r²SCAN+rVV10 relaxation of whole layers, with the search for lower states, in the DFT code, 8 runs (9 to 11 atoms): 55 to 182 s each on 8 vCPUs (AMD EPYC).", "r²SCAN+rVV10 relaxation of whole layers from a shifted start, with no symmetry, in the DFT code, 7 runs (9 to 11 atoms): 25 to 64 s each on 8 vCPUs (AMD EPYC).", "PBEsol relaxation of a clean slab (8 atoms): 7 s on 16 vCPUs (AMD EPYC).", "PBEsol relaxation of whole layers, with the search for lower states, in the DFT code, 3 runs (9 to 11 atoms): 24 to 35 s each on 8 vCPUs (AMD EPYC).", "PBEsol relaxation of whole layers from a shifted start, with no symmetry, in the DFT code, 3 runs (9 to 11 atoms): 21 to 24 s each on 8 vCPUs (AMD EPYC).", "rev-vdW-DF2 relaxation of a clean slab (8 atoms): 9 s on 16 vCPUs (AMD EPYC).", "rev-vdW-DF2 relaxation of whole layers, with the search for lower states, in the DFT code, 3 runs (9 to 11 atoms): 32 to 44 s each on 8 vCPUs (AMD EPYC).", "rev-vdW-DF2 relaxation of whole layers from a shifted start, with no symmetry, in the DFT code, 3 runs (9 to 11 atoms): 23 to 28 s each on 8 vCPUs (AMD EPYC).", "RPBE relaxation of a clean slab (8 atoms): 9 s on 16 vCPUs (AMD EPYC).", "RPBE relaxation of whole layers, with the search for lower states, in the DFT code, 3 runs (9 to 11 atoms): 32 to 45 s each on 8 vCPUs (AMD EPYC).", "RPBE relaxation of whole layers from a shifted start, with no symmetry, in the DFT code, 3 runs (9 to 11 atoms): 21 to 29 s each on 8 vCPUs (AMD EPYC).", "r²SCAN+rVV10 single point of a clean slab, with the search for lower states, in the DFT code (8 atoms): 41 s on 16 vCPUs (AMD EPYC).", "r²SCAN+rVV10 states of a free atom in the DFT code (1 atoms): 222 s on 8 vCPUs (AMD EPYC).", "r²SCAN+rVV10 relaxation of a bulk metal in the DFT code (1 atoms): 7 s on 8 vCPUs (AMD EPYC).", "PBEsol single point of a clean slab, with the search for lower states, in the DFT code (8 atoms): 27 s on 16 vCPUs (AMD EPYC).", "PBEsol states of a free atom in the DFT code (1 atoms): 65 s on 8 vCPUs (AMD EPYC).", "PBEsol relaxation of a bulk metal in the DFT code (1 atoms): 5 s on 8 vCPUs (AMD EPYC).", "rev-vdW-DF2 single point of a clean slab, with the search for lower states, in the DFT code (8 atoms): 26 s on 16 vCPUs (AMD EPYC).", "rev-vdW-DF2 states of a free atom in the DFT code (1 atoms): 147 s on 8 vCPUs (AMD EPYC).", "rev-vdW-DF2 relaxation of a bulk metal in the DFT code (1 atoms): 6 s on 8 vCPUs (AMD EPYC).", "RPBE single point of a clean slab, with the search for lower states, in the DFT code (8 atoms): 24 s on 16 vCPUs (AMD EPYC).", "RPBE states of a free atom in the DFT code (1 atoms): 41 s on 8 vCPUs (AMD EPYC).", "RPBE relaxation of a bulk metal in the DFT code (1 atoms): 6 s on 8 vCPUs (AMD EPYC)."]}